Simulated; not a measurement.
{"series": "Thermal ALD from Rh(EtCp)(chd) and NH3", "what_changes": "the film or its face", "about": "These values are gathered from the members' own records, and the series may have further members that aren't given here. A pair of members is compared in the methods that have both. The methods disagree on it if two put it in opposite orders, each by more than any stated margin, and it's otherwise too close to tell if one is within that margin. Signs are counted likewise. A percentage is null where the mean size is within the margin. Agreement between methods doesn't show that they're right.", "quantities": [{"quantity": "the lowest temperature at which the film grows, limited or not, in K", "methods_and_checks": ["Our own mean-field simulations of thermal ALD on one face of the film, every 25 °C from 50 to 650 °C, with rate constants from plane-wave DFT: rev-vdW-DF2's structures and vibrations, and each functional's single points. Doses are 10 Pa of the precursor for 2 s and 100 Pa of each co-reactant for 10 s. optB88-vdW is close kin to rev-vdW-DF2, and RPBE has no dispersion, which can give a molecule a false barrier to landing. The model has only the film's own surface and buries free carbon only where a quantity says so, so it can miss the decomposition that ends a real window. It assumes that by-products never return, so that an uphill cycle can run, that a dose of Si or B limits itself, and that just one layer of a compound film can react in a cycle, and mixes freely. It also assumes that H and a co-reactant's own species don't crowd the precursor's, though in DFT's layers they do. Many windows rest on that, so a note gives rev-vdW-DF2's value with shared crowding where it differs. Each cycle has its own list of steps, whose choice can change a carbon-bearing precursor's growth hundreds of times, and decide whether there is any. A full layer can jam, since a step's products need their whole size in it, which can give a false lack of growth. Growth can be very sensitive to those sizes: making one residue 7% smaller cut one cycle's a hundredfold, and giving fragments that differ only in H their own sizes, in place of one, moved some onsets by over 200 K, in several functionals alike. Growth counts as the film's where it's near its composition, the precursor doesn't go on depositing with its residues, and no one foreign solid stays favoured, with over one atom a nm² of its foreign elements on the face, through all the doses (in unlimited growth, the precursor's) of the last cycle, or of most of the last ones where they swing. One usually is after some dose, so a real film may be impure. Growth doesn't count as self-limited where a longer dose of the precursor, or of a co-reactant with Al or Zn, was found to raise the deposit steeply, to several layers. All four functionals put every checked deposition from a halide, a carbonyl or RuO4 too far uphill, by about half of its enthalpy's mean size, so a lack of growth, or etching, may be false even where they agree. This model missed our pass mark against published processes (70% of each outcome right, and temperatures within 50 K, better than guessing their median and 75% in order). So did an earlier version, whose cases guided its changes. It ran at its own doses, on flat faces, and is fitted to no case, but wasn't built blind to any. Growth counted, self-limited or not, at any temperature that the paper tried, unless one foreign solid stayed favoured. The figures are rev-vdW-DF2's. Its new cases are too few for a pass. Of 6 processes that grew the metal, it grew it in 3, but all of those are just old cases with one more dose. In 6 that grew an oxide or a nitride, it grew no metal, but nothing else either. For 7 precursors, its temperatures of decomposition were a mean 219 K from the published ones (42% of the absolute temperature; +162 K with its sign), or 120 K (23%; +40 K) if their carbon can become graphite, against 85 K for guessing their median. Many of the published ones are only upper bounds, and one is disputed. On the old cases, which are no test of the changes, it grew the metal in 19 of the 24 that did (RPBE in 4, and rev-vdW-DF2 in 2 if every adsorbate crowds every other), and wrongly in 3 of the 11 that didn't. It was off by 78 K (16%; +58 K) in 18 lowest reported temperatures of growth, against 47 K for guessing, and by 267 K (50%; +255 K) in 8 of decomposition, or 126 K (24%; +37 K) with graphite, against 86 K. Temperatures outside 50 to 650 °C count as those ends, and without graphite 9 of the 15 precursors didn't decompose below 650 °C. Most of the processes that grew the metal burn the ligands of Ru, Rh or Ir, and none confirms the model's growth from a chloride, or of a silicide or an aluminide. The model also missed our pass mark on published processes for Co, Cu, Ni, Pt, W and four nitrides, with no silicide or aluminide among them. They were listed beforehand, but the model was then changed after runs on closely related cycles, and a few weren't calculated. In rev-vdW-DF2 it grew the metal in 13 of 15 that did (7 if every adsorbate crowds every other, and 4 in RPBE), though two of those were only a Cu precursor's own decomposition. The count stayed at 13 until more of nitrogen's steps were added, which made it 14, but that came after these results had been seen, so the gain is no test. It grew the metal in just 2 of 12 more that had been set aside as poorer tests. It grew a conducting nitride in 2 of 10 that did, and only from 450 °C. Of 28 that gave an oxide, another nitride or nothing, it wrongly grew the conductor in 11 (4 with that crowding), and nothing in 14. With O₂ or O₃ as the only co-reactant, all 12 processes of Co, Cu, Ni and W really gave oxides, but it gave the metal in 7. It was off by a mean 122 K (23% of the absolute temperature; +89 K with its sign) in 11 lowest reported temperatures of growth, most of all on the nitrides, against 79 K for guessing their median. In 11 temperatures of decomposition, many only bounds and none on Cu or Ni, it was off by 264 K (51%; +264 K), or 135 K (26%; +84 K) with graphite, against 66 K. Those figures count as 650 °C the 2 that didn't grow below that, and the 7 that didn't decompose (1 with graphite)."], "members": [{"member": "Rh(100)", "note": "None up to 923 K in RPBE. With shared crowding, 923 K. The cycles already deposit from 723 K in rev-vdW-DF2 (solid C), 723 K in r²SCAN+rVV10 (solid C) and 748 K in optB88-vdW (solid C), and only the favouring of that solid keeps this from counting. How much of it would form wasn't calculated. The precursor's carbon has no sink in the model's main runs, so any that stays shuts the face, and limits the growth by assumption. A lack of deposition by the precursor alone, or a window's upper end, is therefore no sign that it's stable. In the other limit, if its carbon can also become graphite with no barrier, which may be too easy, the precursor alone first goes on depositing at 275 °C in rev-vdW-DF2. Only bare C atoms and chains become graphite, so any other fragments can jam the face, and delay that by over 100 K. Near or below the simulated amounts of N*, DFT's layers rebuild the face or react, so their saturation is unsure, and a real face may go on reacting.", "rev-vdW-DF2": 748.0, "r²SCAN+rVV10": 773.0, "optB88-vdW": 798.0}, {"member": "Rh(111)", "note": "None up to 923 K in RPBE. With shared crowding, none. The cycles already deposit from 648 K in rev-vdW-DF2 (solid C), 673 K in r²SCAN+rVV10 (solid C) and 648 K in optB88-vdW (solid C), and only the favouring of that solid keeps this from counting. How much of it would form wasn't calculated. At 400 °C rev-vdW-DF2 favours solid C after Rh(EtCp)(chd), by 0.83 eV an atom. The model keeps such atoms on top, for another dose to remove, so a real film may be less pure, or that solid. The precursor's carbon has no sink in the model's main runs, so any that stays shuts the face, and limits the growth by assumption. A lack of deposition by the precursor alone, or a window's upper end, is therefore no sign that it's stable. In the other limit, if its carbon can also become graphite with no barrier, which may be too easy, the precursor alone first goes on depositing at 325 °C in rev-vdW-DF2. Only bare C atoms and chains become graphite, so any other fragments can jam the face, and delay that by over 100 K. At 375 °C in rev-vdW-DF2 the cycles don't settle, but swing, and their mean is given. Such swings need the model's uniform layer, and may not be real.", "rev-vdW-DF2": 673.0, "r²SCAN+rVV10": 698.0, "optB88-vdW": 673.0}, {"member": "Rh(211)", "note": "Perhaps lower in RPBE. With shared crowding, none. The cycles already deposit from 598 K in rev-vdW-DF2 (solid C), 648 K in r²SCAN+rVV10 (solid C) and 598 K in optB88-vdW (solid C), and only the favouring of that solid keeps this from counting. How much of it would form wasn't calculated. At 400 °C rev-vdW-DF2 favours solid C after Rh(EtCp)(chd), by 0.70 eV an atom. The model keeps such atoms on top, for another dose to remove, so a real film may be less pure, or that solid. At 450 to 650 °C in RPBE the deposit rises in step with the precursor's dose, though the precursor alone deposits almost nothing. That run has only the shared steps, and may crowd the precursor's own O, N or Si differently, so either result may be false. In the model all sites are alike, and each fragment and top has the best place that was found, so on this face every site can act as the step's edge, and the terraces have no paths of their own. As the precursor lands, a ligand already lets go of much of its hold on the metal, so its binding includes that, and its first barriers aren't those of the whole molecule. Whether a search finds such a form is partly chance, and can make similar precursors' binding differ by over 2 eV. The precursor's carbon has no sink in the model's main runs, so any that stays shuts the face, and limits the growth by assumption. A lack of deposition by the precursor alone, or a window's upper end, is therefore no sign that it's stable. In the other limit, if its carbon can also become graphite with no barrier, which may be too easy, the precursor alone first goes on depositing at 275 °C in rev-vdW-DF2. Only bare C atoms and chains become graphite, so any other fragments can jam the face, and delay that by over 100 K. Growth counts as self-limited at 175 °C in RPBE, though it's unlimited at a lower temperature. Only thresholds tell the two apart, so it may still rise in step with the dose. At 300 °C in rev-vdW-DF2; 375 °C in r²SCAN+rVV10 the cycles don't settle, but swing, and their mean is given. Such swings need the model's uniform layer, and may not be real.", "rev-vdW-DF2": 648.0, "r²SCAN+rVV10": 698.0, "optB88-vdW": 648.0, "RPBE": 323.0}], "agreement": {"margin": 25.0, "all methods but RPBE": {"on_each_member's_sign": {"agree": 3, "disagree": 0}, "on_each_pair's_order": {"agree": 2, "disagree": 0, "too_close_to_tell": 1}}, "all methods": {"on_each_member's_sign": {"agree": 3, "disagree": 0}, "on_each_pair's_order": {"agree": 2, "disagree": 0, "too_close_to_tell": 1}}, "r²SCAN+rVV10 against rev-vdW-DF2": {"on_each_member's_sign": {"agree": 3, "disagree": 0}, "on_each_pair's_order": {"agree": 2, "disagree": 0, "too_close_to_tell": 1}, "mean_difference": 33.3, "mean_absolute_difference_as_percent_of_the_mean_size": 4.8, "mean_absolute_difference_in_changes_between_members_as_percent_of_their_mean_size": 25.0}, "optB88-vdW against rev-vdW-DF2": {"on_each_member's_sign": {"agree": 3, "disagree": 0}, "on_each_pair's_order": {"agree": 2, "disagree": 0, "too_close_to_tell": 1}, "mean_difference": 16.7, "mean_absolute_difference_as_percent_of_the_mean_size": 2.4, "mean_absolute_difference_in_changes_between_members_as_percent_of_their_mean_size": 50.0}}}, {"quantity": "the lowest temperature at which one dose of the precursor by itself leaves a C atom a nm² in broken ligands, in K", "methods_and_checks": ["Our own mean-field simulations of thermal ALD on one face of the film, every 25 °C from 50 to 650 °C, with rate constants from plane-wave DFT: rev-vdW-DF2's structures and vibrations, and each functional's single points. Doses are 10 Pa of the precursor for 2 s and 100 Pa of each co-reactant for 10 s. optB88-vdW is close kin to rev-vdW-DF2, and RPBE has no dispersion, which can give a molecule a false barrier to landing. The model has only the film's own surface and buries free carbon only where a quantity says so, so it can miss the decomposition that ends a real window. It assumes that by-products never return, so that an uphill cycle can run, that a dose of Si or B limits itself, and that just one layer of a compound film can react in a cycle, and mixes freely. It also assumes that H and a co-reactant's own species don't crowd the precursor's, though in DFT's layers they do. Many windows rest on that, so a note gives rev-vdW-DF2's value with shared crowding where it differs. Each cycle has its own list of steps, whose choice can change a carbon-bearing precursor's growth hundreds of times, and decide whether there is any. A full layer can jam, since a step's products need their whole size in it, which can give a false lack of growth. Growth can be very sensitive to those sizes: making one residue 7% smaller cut one cycle's a hundredfold, and giving fragments that differ only in H their own sizes, in place of one, moved some onsets by over 200 K, in several functionals alike. Growth counts as the film's where it's near its composition, the precursor doesn't go on depositing with its residues, and no one foreign solid stays favoured, with over one atom a nm² of its foreign elements on the face, through all the doses (in unlimited growth, the precursor's) of the last cycle, or of most of the last ones where they swing. One usually is after some dose, so a real film may be impure. Growth doesn't count as self-limited where a longer dose of the precursor, or of a co-reactant with Al or Zn, was found to raise the deposit steeply, to several layers. All four functionals put every checked deposition from a halide, a carbonyl or RuO4 too far uphill, by about half of its enthalpy's mean size, so a lack of growth, or etching, may be false even where they agree. This model missed our pass mark against published processes (70% of each outcome right, and temperatures within 50 K, better than guessing their median and 75% in order). So did an earlier version, whose cases guided its changes. It ran at its own doses, on flat faces, and is fitted to no case, but wasn't built blind to any. Growth counted, self-limited or not, at any temperature that the paper tried, unless one foreign solid stayed favoured. The figures are rev-vdW-DF2's. Its new cases are too few for a pass. Of 6 processes that grew the metal, it grew it in 3, but all of those are just old cases with one more dose. In 6 that grew an oxide or a nitride, it grew no metal, but nothing else either. For 7 precursors, its temperatures of decomposition were a mean 219 K from the published ones (42% of the absolute temperature; +162 K with its sign), or 120 K (23%; +40 K) if their carbon can become graphite, against 85 K for guessing their median. Many of the published ones are only upper bounds, and one is disputed. On the old cases, which are no test of the changes, it grew the metal in 19 of the 24 that did (RPBE in 4, and rev-vdW-DF2 in 2 if every adsorbate crowds every other), and wrongly in 3 of the 11 that didn't. It was off by 78 K (16%; +58 K) in 18 lowest reported temperatures of growth, against 47 K for guessing, and by 267 K (50%; +255 K) in 8 of decomposition, or 126 K (24%; +37 K) with graphite, against 86 K. Temperatures outside 50 to 650 °C count as those ends, and without graphite 9 of the 15 precursors didn't decompose below 650 °C. Most of the processes that grew the metal burn the ligands of Ru, Rh or Ir, and none confirms the model's growth from a chloride, or of a silicide or an aluminide. The model also missed our pass mark on published processes for Co, Cu, Ni, Pt, W and four nitrides, with no silicide or aluminide among them. They were listed beforehand, but the model was then changed after runs on closely related cycles, and a few weren't calculated. In rev-vdW-DF2 it grew the metal in 13 of 15 that did (7 if every adsorbate crowds every other, and 4 in RPBE), though two of those were only a Cu precursor's own decomposition. The count stayed at 13 until more of nitrogen's steps were added, which made it 14, but that came after these results had been seen, so the gain is no test. It grew the metal in just 2 of 12 more that had been set aside as poorer tests. It grew a conducting nitride in 2 of 10 that did, and only from 450 °C. Of 28 that gave an oxide, another nitride or nothing, it wrongly grew the conductor in 11 (4 with that crowding), and nothing in 14. With O₂ or O₃ as the only co-reactant, all 12 processes of Co, Cu, Ni and W really gave oxides, but it gave the metal in 7. It was off by a mean 122 K (23% of the absolute temperature; +89 K with its sign) in 11 lowest reported temperatures of growth, most of all on the nitrides, against 79 K for guessing their median. In 11 temperatures of decomposition, many only bounds and none on Cu or Ni, it was off by 264 K (51%; +264 K), or 135 K (26%; +84 K) with graphite, against 66 K. Those figures count as 650 °C the 2 that didn't grow below that, and the 7 that didn't decompose (1 with graphite)."], "members": [{"member": "Rh(100)", "note": "None up to 923 K in RPBE. Perhaps lower in rev-vdW-DF2, r²SCAN+rVV10 and optB88-vdW. The precursor's carbon has no sink in the model's main runs, so any that stays shuts the face, and limits the growth by assumption. A lack of deposition by the precursor alone, or a window's upper end, is therefore no sign that it's stable. In the other limit, if its carbon can also become graphite with no barrier, which may be too easy, the precursor alone first goes on depositing at 275 °C in rev-vdW-DF2. Only bare C atoms and chains become graphite, so any other fragments can jam the face, and delay that by over 100 K.", "rev-vdW-DF2": 323.0, "r²SCAN+rVV10": 323.0, "optB88-vdW": 323.0}, {"member": "Rh(111)", "note": "None up to 923 K in RPBE. Perhaps lower in rev-vdW-DF2, r²SCAN+rVV10 and optB88-vdW. The precursor's carbon has no sink in the model's main runs, so any that stays shuts the face, and limits the growth by assumption. A lack of deposition by the precursor alone, or a window's upper end, is therefore no sign that it's stable. In the other limit, if its carbon can also become graphite with no barrier, which may be too easy, the precursor alone first goes on depositing at 325 °C in rev-vdW-DF2. Only bare C atoms and chains become graphite, so any other fragments can jam the face, and delay that by over 100 K.", "rev-vdW-DF2": 323.0, "r²SCAN+rVV10": 323.0, "optB88-vdW": 323.0}, {"member": "Rh(211)", "note": "Perhaps lower in rev-vdW-DF2, r²SCAN+rVV10, optB88-vdW and RPBE. At 450 to 650 °C in RPBE the deposit rises in step with the precursor's dose, though the precursor alone deposits almost nothing. That run has only the shared steps, and may crowd the precursor's own O, N or Si differently, so either result may be false. In the model all sites are alike, and each fragment and top has the best place that was found, so on this face every site can act as the step's edge, and the terraces have no paths of their own. As the precursor lands, a ligand already lets go of much of its hold on the metal, so its binding includes that, and its first barriers aren't those of the whole molecule. Whether a search finds such a form is partly chance, and can make similar precursors' binding differ by over 2 eV. The precursor's carbon has no sink in the model's main runs, so any that stays shuts the face, and limits the growth by assumption. A lack of deposition by the precursor alone, or a window's upper end, is therefore no sign that it's stable. In the other limit, if its carbon can also become graphite with no barrier, which may be too easy, the precursor alone first goes on depositing at 275 °C in rev-vdW-DF2. Only bare C atoms and chains become graphite, so any other fragments can jam the face, and delay that by over 100 K.", "rev-vdW-DF2": 323.0, "r²SCAN+rVV10": 323.0, "optB88-vdW": 323.0, "RPBE": 323.0}], "agreement": {"margin": 25.0, "all methods but RPBE": {"on_each_member's_sign": {"agree": 3, "disagree": 0}, "on_each_pair's_order": {"agree": 0, "disagree": 0, "too_close_to_tell": 3}}, "all methods": {"on_each_member's_sign": {"agree": 3, "disagree": 0}, "on_each_pair's_order": {"agree": 0, "disagree": 0, "too_close_to_tell": 3}}, "r²SCAN+rVV10 against rev-vdW-DF2": {"on_each_member's_sign": {"agree": 3, "disagree": 0}, "on_each_pair's_order": {"agree": 0, "disagree": 0, "too_close_to_tell": 3}, "mean_difference": 0.0, "mean_absolute_difference_as_percent_of_the_mean_size": 0.0, "mean_absolute_difference_in_changes_between_members_as_percent_of_their_mean_size": null}, "optB88-vdW against rev-vdW-DF2": {"on_each_member's_sign": {"agree": 3, "disagree": 0}, "on_each_pair's_order": {"agree": 0, "disagree": 0, "too_close_to_tell": 3}, "mean_difference": 0.0, "mean_absolute_difference_as_percent_of_the_mean_size": 0.0, "mean_absolute_difference_in_changes_between_members_as_percent_of_their_mean_size": null}}}, {"quantity": "the lowest temperature at which the precursor by itself goes on depositing if its carbon can also become graphite with no barrier, in K", "methods_and_checks": ["Our own mean-field simulations of thermal ALD on one face of the film, every 25 °C from 50 to 650 °C, with rate constants from plane-wave DFT: rev-vdW-DF2's structures and vibrations, and each functional's single points. Doses are 10 Pa of the precursor for 2 s and 100 Pa of each co-reactant for 10 s. optB88-vdW is close kin to rev-vdW-DF2, and RPBE has no dispersion, which can give a molecule a false barrier to landing. The model has only the film's own surface and buries free carbon only where a quantity says so, so it can miss the decomposition that ends a real window. It assumes that by-products never return, so that an uphill cycle can run, that a dose of Si or B limits itself, and that just one layer of a compound film can react in a cycle, and mixes freely. It also assumes that H and a co-reactant's own species don't crowd the precursor's, though in DFT's layers they do. Many windows rest on that, so a note gives rev-vdW-DF2's value with shared crowding where it differs. Each cycle has its own list of steps, whose choice can change a carbon-bearing precursor's growth hundreds of times, and decide whether there is any. A full layer can jam, since a step's products need their whole size in it, which can give a false lack of growth. Growth can be very sensitive to those sizes: making one residue 7% smaller cut one cycle's a hundredfold, and giving fragments that differ only in H their own sizes, in place of one, moved some onsets by over 200 K, in several functionals alike. Growth counts as the film's where it's near its composition, the precursor doesn't go on depositing with its residues, and no one foreign solid stays favoured, with over one atom a nm² of its foreign elements on the face, through all the doses (in unlimited growth, the precursor's) of the last cycle, or of most of the last ones where they swing. One usually is after some dose, so a real film may be impure. Growth doesn't count as self-limited where a longer dose of the precursor, or of a co-reactant with Al or Zn, was found to raise the deposit steeply, to several layers. All four functionals put every checked deposition from a halide, a carbonyl or RuO4 too far uphill, by about half of its enthalpy's mean size, so a lack of growth, or etching, may be false even where they agree. This model missed our pass mark against published processes (70% of each outcome right, and temperatures within 50 K, better than guessing their median and 75% in order). So did an earlier version, whose cases guided its changes. It ran at its own doses, on flat faces, and is fitted to no case, but wasn't built blind to any. Growth counted, self-limited or not, at any temperature that the paper tried, unless one foreign solid stayed favoured. The figures are rev-vdW-DF2's. Its new cases are too few for a pass. Of 6 processes that grew the metal, it grew it in 3, but all of those are just old cases with one more dose. In 6 that grew an oxide or a nitride, it grew no metal, but nothing else either. For 7 precursors, its temperatures of decomposition were a mean 219 K from the published ones (42% of the absolute temperature; +162 K with its sign), or 120 K (23%; +40 K) if their carbon can become graphite, against 85 K for guessing their median. Many of the published ones are only upper bounds, and one is disputed. On the old cases, which are no test of the changes, it grew the metal in 19 of the 24 that did (RPBE in 4, and rev-vdW-DF2 in 2 if every adsorbate crowds every other), and wrongly in 3 of the 11 that didn't. It was off by 78 K (16%; +58 K) in 18 lowest reported temperatures of growth, against 47 K for guessing, and by 267 K (50%; +255 K) in 8 of decomposition, or 126 K (24%; +37 K) with graphite, against 86 K. Temperatures outside 50 to 650 °C count as those ends, and without graphite 9 of the 15 precursors didn't decompose below 650 °C. Most of the processes that grew the metal burn the ligands of Ru, Rh or Ir, and none confirms the model's growth from a chloride, or of a silicide or an aluminide. The model also missed our pass mark on published processes for Co, Cu, Ni, Pt, W and four nitrides, with no silicide or aluminide among them. They were listed beforehand, but the model was then changed after runs on closely related cycles, and a few weren't calculated. In rev-vdW-DF2 it grew the metal in 13 of 15 that did (7 if every adsorbate crowds every other, and 4 in RPBE), though two of those were only a Cu precursor's own decomposition. The count stayed at 13 until more of nitrogen's steps were added, which made it 14, but that came after these results had been seen, so the gain is no test. It grew the metal in just 2 of 12 more that had been set aside as poorer tests. It grew a conducting nitride in 2 of 10 that did, and only from 450 °C. Of 28 that gave an oxide, another nitride or nothing, it wrongly grew the conductor in 11 (4 with that crowding), and nothing in 14. With O₂ or O₃ as the only co-reactant, all 12 processes of Co, Cu, Ni and W really gave oxides, but it gave the metal in 7. It was off by a mean 122 K (23% of the absolute temperature; +89 K with its sign) in 11 lowest reported temperatures of growth, most of all on the nitrides, against 79 K for guessing their median. In 11 temperatures of decomposition, many only bounds and none on Cu or Ni, it was off by 264 K (51%; +264 K), or 135 K (26%; +84 K) with graphite, against 66 K. Those figures count as 650 °C the 2 that didn't grow below that, and the 7 that didn't decompose (1 with graphite)."], "members": [{"member": "Rh(100)", "note": "No temperature can be given in RPBE. With shared crowding, 573 K. The precursor's carbon has no sink in the model's main runs, so any that stays shuts the face, and limits the growth by assumption. A lack of deposition by the precursor alone, or a window's upper end, is therefore no sign that it's stable. In the other limit, if its carbon can also become graphite with no barrier, which may be too easy, the precursor alone first goes on depositing at 275 °C in rev-vdW-DF2. Only bare C atoms and chains become graphite, so any other fragments can jam the face, and delay that by over 100 K.", "rev-vdW-DF2": 548.0, "r²SCAN+rVV10": 598.0, "optB88-vdW": 548.0}, {"member": "Rh(111)", "note": "No temperature can be given in RPBE. The precursor's carbon has no sink in the model's main runs, so any that stays shuts the face, and limits the growth by assumption. A lack of deposition by the precursor alone, or a window's upper end, is therefore no sign that it's stable. In the other limit, if its carbon can also become graphite with no barrier, which may be too easy, the precursor alone first goes on depositing at 325 °C in rev-vdW-DF2. Only bare C atoms and chains become graphite, so any other fragments can jam the face, and delay that by over 100 K.", "rev-vdW-DF2": 598.0, "r²SCAN+rVV10": 623.0, "optB88-vdW": 598.0}, {"member": "Rh(211)", "note": "Perhaps lower in RPBE. At 450 to 650 °C in RPBE the deposit rises in step with the precursor's dose, though the precursor alone deposits almost nothing. That run has only the shared steps, and may crowd the precursor's own O, N or Si differently, so either result may be false. In the model all sites are alike, and each fragment and top has the best place that was found, so on this face every site can act as the step's edge, and the terraces have no paths of their own. As the precursor lands, a ligand already lets go of much of its hold on the metal, so its binding includes that, and its first barriers aren't those of the whole molecule. Whether a search finds such a form is partly chance, and can make similar precursors' binding differ by over 2 eV. The precursor's carbon has no sink in the model's main runs, so any that stays shuts the face, and limits the growth by assumption. A lack of deposition by the precursor alone, or a window's upper end, is therefore no sign that it's stable. In the other limit, if its carbon can also become graphite with no barrier, which may be too easy, the precursor alone first goes on depositing at 275 °C in rev-vdW-DF2. Only bare C atoms and chains become graphite, so any other fragments can jam the face, and delay that by over 100 K.", "rev-vdW-DF2": 548.0, "r²SCAN+rVV10": 573.0, "optB88-vdW": 548.0, "RPBE": 323.0}], "agreement": {"margin": 25.0, "all methods but RPBE": {"on_each_member's_sign": {"agree": 3, "disagree": 0}, "on_each_pair's_order": {"agree": 1, "disagree": 0, "too_close_to_tell": 2}}, "all methods": {"on_each_member's_sign": {"agree": 3, "disagree": 0}, "on_each_pair's_order": {"agree": 1, "disagree": 0, "too_close_to_tell": 2}}, "r²SCAN+rVV10 against rev-vdW-DF2": {"on_each_member's_sign": {"agree": 3, "disagree": 0}, "on_each_pair's_order": {"agree": 1, "disagree": 0, "too_close_to_tell": 2}, "mean_difference": 33.3, "mean_absolute_difference_as_percent_of_the_mean_size": 5.9, "mean_absolute_difference_in_changes_between_members_as_percent_of_their_mean_size": 50.0}, "optB88-vdW against rev-vdW-DF2": {"on_each_member's_sign": {"agree": 3, "disagree": 0}, "on_each_pair's_order": {"agree": 2, "disagree": 0, "too_close_to_tell": 1}, "mean_difference": 0.0, "mean_absolute_difference_as_percent_of_the_mean_size": 0.0, "mean_absolute_difference_in_changes_between_members_as_percent_of_their_mean_size": 0.0}}}, {"quantity": "the width of the film's window of self-limited growth up to 400 °C, in K (25 for each temperature in it)", "methods_and_checks": ["Our own mean-field simulations of thermal ALD on one face of the film, every 25 °C from 50 to 650 °C, with rate constants from plane-wave DFT: rev-vdW-DF2's structures and vibrations, and each functional's single points. Doses are 10 Pa of the precursor for 2 s and 100 Pa of each co-reactant for 10 s. optB88-vdW is close kin to rev-vdW-DF2, and RPBE has no dispersion, which can give a molecule a false barrier to landing. The model has only the film's own surface and buries free carbon only where a quantity says so, so it can miss the decomposition that ends a real window. It assumes that by-products never return, so that an uphill cycle can run, that a dose of Si or B limits itself, and that just one layer of a compound film can react in a cycle, and mixes freely. It also assumes that H and a co-reactant's own species don't crowd the precursor's, though in DFT's layers they do. Many windows rest on that, so a note gives rev-vdW-DF2's value with shared crowding where it differs. Each cycle has its own list of steps, whose choice can change a carbon-bearing precursor's growth hundreds of times, and decide whether there is any. A full layer can jam, since a step's products need their whole size in it, which can give a false lack of growth. Growth can be very sensitive to those sizes: making one residue 7% smaller cut one cycle's a hundredfold, and giving fragments that differ only in H their own sizes, in place of one, moved some onsets by over 200 K, in several functionals alike. Growth counts as the film's where it's near its composition, the precursor doesn't go on depositing with its residues, and no one foreign solid stays favoured, with over one atom a nm² of its foreign elements on the face, through all the doses (in unlimited growth, the precursor's) of the last cycle, or of most of the last ones where they swing. One usually is after some dose, so a real film may be impure. Growth doesn't count as self-limited where a longer dose of the precursor, or of a co-reactant with Al or Zn, was found to raise the deposit steeply, to several layers. All four functionals put every checked deposition from a halide, a carbonyl or RuO4 too far uphill, by about half of its enthalpy's mean size, so a lack of growth, or etching, may be false even where they agree. This model missed our pass mark against published processes (70% of each outcome right, and temperatures within 50 K, better than guessing their median and 75% in order). So did an earlier version, whose cases guided its changes. It ran at its own doses, on flat faces, and is fitted to no case, but wasn't built blind to any. Growth counted, self-limited or not, at any temperature that the paper tried, unless one foreign solid stayed favoured. The figures are rev-vdW-DF2's. Its new cases are too few for a pass. Of 6 processes that grew the metal, it grew it in 3, but all of those are just old cases with one more dose. In 6 that grew an oxide or a nitride, it grew no metal, but nothing else either. For 7 precursors, its temperatures of decomposition were a mean 219 K from the published ones (42% of the absolute temperature; +162 K with its sign), or 120 K (23%; +40 K) if their carbon can become graphite, against 85 K for guessing their median. Many of the published ones are only upper bounds, and one is disputed. On the old cases, which are no test of the changes, it grew the metal in 19 of the 24 that did (RPBE in 4, and rev-vdW-DF2 in 2 if every adsorbate crowds every other), and wrongly in 3 of the 11 that didn't. It was off by 78 K (16%; +58 K) in 18 lowest reported temperatures of growth, against 47 K for guessing, and by 267 K (50%; +255 K) in 8 of decomposition, or 126 K (24%; +37 K) with graphite, against 86 K. Temperatures outside 50 to 650 °C count as those ends, and without graphite 9 of the 15 precursors didn't decompose below 650 °C. Most of the processes that grew the metal burn the ligands of Ru, Rh or Ir, and none confirms the model's growth from a chloride, or of a silicide or an aluminide. The model also missed our pass mark on published processes for Co, Cu, Ni, Pt, W and four nitrides, with no silicide or aluminide among them. They were listed beforehand, but the model was then changed after runs on closely related cycles, and a few weren't calculated. In rev-vdW-DF2 it grew the metal in 13 of 15 that did (7 if every adsorbate crowds every other, and 4 in RPBE), though two of those were only a Cu precursor's own decomposition. The count stayed at 13 until more of nitrogen's steps were added, which made it 14, but that came after these results had been seen, so the gain is no test. It grew the metal in just 2 of 12 more that had been set aside as poorer tests. It grew a conducting nitride in 2 of 10 that did, and only from 450 °C. Of 28 that gave an oxide, another nitride or nothing, it wrongly grew the conductor in 11 (4 with that crowding), and nothing in 14. With O₂ or O₃ as the only co-reactant, all 12 processes of Co, Cu, Ni and W really gave oxides, but it gave the metal in 7. It was off by a mean 122 K (23% of the absolute temperature; +89 K with its sign) in 11 lowest reported temperatures of growth, most of all on the nitrides, against 79 K for guessing their median. In 11 temperatures of decomposition, many only bounds and none on Cu or Ni, it was off by 264 K (51%; +264 K), or 135 K (26%; +84 K) with graphite, against 66 K. Those figures count as 650 °C the 2 that didn't grow below that, and the 7 that didn't decompose (1 with graphite)."], "members": [{"member": "Rh(100)", "note": "The precursor's carbon has no sink in the model's main runs, so any that stays shuts the face, and limits the growth by assumption. A lack of deposition by the precursor alone, or a window's upper end, is therefore no sign that it's stable. In the other limit, if its carbon can also become graphite with no barrier, which may be too easy, the precursor alone first goes on depositing at 275 °C in rev-vdW-DF2. Only bare C atoms and chains become graphite, so any other fragments can jam the face, and delay that by over 100 K. Near or below the simulated amounts of N*, DFT's layers rebuild the face or react, so their saturation is unsure, and a real face may go on reacting.", "rev-vdW-DF2": 0.0, "r²SCAN+rVV10": 0.0, "optB88-vdW": 0.0, "RPBE": 0.0}, {"member": "Rh(111)", "note": "With shared crowding, 0 K. The precursor's own deposition leaves 0 K of rev-vdW-DF2's window if its carbon can also become graphite with no barrier. At 400 °C rev-vdW-DF2 favours solid C after Rh(EtCp)(chd), by 0.83 eV an atom. The model keeps such atoms on top, for another dose to remove, so a real film may be less pure, or that solid. The precursor's carbon has no sink in the model's main runs, so any that stays shuts the face, and limits the growth by assumption. A lack of deposition by the precursor alone, or a window's upper end, is therefore no sign that it's stable. In the other limit, if its carbon can also become graphite with no barrier, which may be too easy, the precursor alone first goes on depositing at 325 °C in rev-vdW-DF2. Only bare C atoms and chains become graphite, so any other fragments can jam the face, and delay that by over 100 K. At 375 °C in rev-vdW-DF2 the cycles don't settle, but swing, and their mean is given. Such swings need the model's uniform layer, and may not be real.", "rev-vdW-DF2": 25.0, "r²SCAN+rVV10": 0.0, "optB88-vdW": 25.0, "RPBE": 0.0}, {"member": "Rh(211)", "note": "With shared crowding, 0 K. The precursor's own deposition leaves 0 K of rev-vdW-DF2's window if its carbon can also become graphite with no barrier. At 400 °C rev-vdW-DF2 favours solid C after Rh(EtCp)(chd), by 0.70 eV an atom. The model keeps such atoms on top, for another dose to remove, so a real film may be less pure, or that solid. At 450 to 650 °C in RPBE the deposit rises in step with the precursor's dose, though the precursor alone deposits almost nothing. That run has only the shared steps, and may crowd the precursor's own O, N or Si differently, so either result may be false. In the model all sites are alike, and each fragment and top has the best place that was found, so on this face every site can act as the step's edge, and the terraces have no paths of their own. As the precursor lands, a ligand already lets go of much of its hold on the metal, so its binding includes that, and its first barriers aren't those of the whole molecule. Whether a search finds such a form is partly chance, and can make similar precursors' binding differ by over 2 eV. The precursor's carbon has no sink in the model's main runs, so any that stays shuts the face, and limits the growth by assumption. A lack of deposition by the precursor alone, or a window's upper end, is therefore no sign that it's stable. In the other limit, if its carbon can also become graphite with no barrier, which may be too easy, the precursor alone first goes on depositing at 275 °C in rev-vdW-DF2. Only bare C atoms and chains become graphite, so any other fragments can jam the face, and delay that by over 100 K. Growth counts as self-limited at 175 °C in RPBE, though it's unlimited at a lower temperature. Only thresholds tell the two apart, so it may still rise in step with the dose. At 300 °C in rev-vdW-DF2; 375 °C in r²SCAN+rVV10 the cycles don't settle, but swing, and their mean is given. Such swings need the model's uniform layer, and may not be real.", "rev-vdW-DF2": 50.0, "r²SCAN+rVV10": 0.0, "optB88-vdW": 50.0, "RPBE": 0.0}], "agreement": {"margin": 25.0, "all methods but RPBE": {"on_each_member's_sign": {"agree": 0, "disagree": 0, "too_close_to_tell": 3}, "on_each_pair's_order": {"agree": 0, "disagree": 0, "too_close_to_tell": 3}}, "all methods": {"on_each_member's_sign": {"agree": 0, "disagree": 0, "too_close_to_tell": 3}, "on_each_pair's_order": {"agree": 0, "disagree": 0, "too_close_to_tell": 3}}, "r²SCAN+rVV10 against rev-vdW-DF2": {"on_each_member's_sign": {"agree": 0, "disagree": 0, "too_close_to_tell": 3}, "on_each_pair's_order": {"agree": 0, "disagree": 0, "too_close_to_tell": 3}, "mean_difference": -25.0, "mean_absolute_difference_as_percent_of_the_mean_size": null, "mean_absolute_difference_in_changes_between_members_as_percent_of_their_mean_size": 100.0}, "optB88-vdW against rev-vdW-DF2": {"on_each_member's_sign": {"agree": 1, "disagree": 0, "too_close_to_tell": 2}, "on_each_pair's_order": {"agree": 1, "disagree": 0, "too_close_to_tell": 2}, "mean_difference": 0.0, "mean_absolute_difference_as_percent_of_the_mean_size": null, "mean_absolute_difference_in_changes_between_members_as_percent_of_their_mean_size": 0.0}, "RPBE against rev-vdW-DF2": {"on_each_member's_sign": {"agree": 0, "disagree": 0, "too_close_to_tell": 3}, "on_each_pair's_order": {"agree": 0, "disagree": 0, "too_close_to_tell": 3}, "mean_difference": -25.0, "mean_absolute_difference_as_percent_of_the_mean_size": null, "mean_absolute_difference_in_changes_between_members_as_percent_of_their_mean_size": 100.0}}}]}